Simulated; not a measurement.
{"series": "Paramagnetic pairs with S on a site of N in wurtzite AlN, at the charge -1", "what_changes": "its partner (a small v is a vacancy)", "about": "These values are gathered from the members' own records, and the series may have further members that aren't given here. A pair of members is compared in the methods that have both. The methods disagree on it if two put it in opposite orders, each by more than any stated margin, and it's otherwise too close to tell if one is within that margin. Signs are counted likewise. A percentage is null where the mean size is within the margin. Agreement between methods doesn't show that they're right.", "quantities": [{"quantity": "the principal hyperfine coupling of ²⁷Al, for the shell and along the axis where it's largest in HSE06, in MHz", "methods_and_checks": ["These are calculated by DFT in VASP, in HSE06, a dielectric-dependent PBE0, r²SCAN and PBEsol, all at HSE06's static structure, with no spin–orbit coupling. Even in the hybrids, a small isotropic part can be off by tens of per cent or more for that reason, as each record's tests on radicals show. Each cell has one k-point. For the same spin density a coupling goes as 1/S. Against measured couplings, HSE06's median error in size was 7% for nuclei other than transition-metal guests' own, which passed our check, and 39% for those, which missed it: d³ and d⁵ ions were too small, and the d⁷ and d⁸ ions of Co, Ni and Cu too large."], "members": [{"member": "Ge_Al, S = 1/2", "HSE06": 15.5, "DD-PBE0": 15.6, "r²SCAN": 16.6, "PBEsol": 18.6}, {"member": "S_N, S = 1/2", "note": "In PBEsol this coupling differs between the one k-point and a mesh by 13% of the larger.", "HSE06": 356.0, "DD-PBE0": 356.0, "r²SCAN": 350.0, "PBEsol": 301.0}, {"member": "Zr_Al, S = 1/2", "note": "another state is close; a small coupling of Zr is rough; the PAW file's error in its metal's a is large. In PBEsol this coupling differs between the one k-point and a mesh by 18% of the larger.", "HSE06": 38.6, "DD-PBE0": 38.9, "r²SCAN": 39.6, "PBEsol": 41.5}, {"member": "v_Al, S = 1/2", "HSE06": -31.2, "DD-PBE0": -30.9, "r²SCAN": -31.9, "PBEsol": -24.7}, {"member": "v_N, S = 1/2", "HSE06": 393.0, "DD-PBE0": 392.0, "r²SCAN": 395.0, "PBEsol": 372.0}], "agreement": {"margin": 1.0, "all methods": {"on_each_member's_sign": {"agree": 5, "disagree": 0}, "on_each_pair's_order": {"agree": 10, "disagree": 0}}, "DD-PBE0 against HSE06": {"on_each_member's_sign": {"agree": 5, "disagree": 0}, "on_each_pair's_order": {"agree": 10, "disagree": 0}, "mean_difference": -0.06, "mean_absolute_difference_as_percent_of_the_mean_size": 0.2, "mean_absolute_difference_in_changes_between_members_as_percent_of_their_mean_size": 0.2}, "r²SCAN against HSE06": {"on_each_member's_sign": {"agree": 5, "disagree": 0}, "on_each_pair's_order": {"agree": 10, "disagree": 0}, "mean_difference": -0.52, "mean_absolute_difference_as_percent_of_the_mean_size": 1.3, "mean_absolute_difference_in_changes_between_members_as_percent_of_their_mean_size": 1.5}, "PBEsol against HSE06": {"on_each_member's_sign": {"agree": 5, "disagree": 0}, "on_each_pair's_order": {"agree": 10, "disagree": 0}, "mean_difference": -12.7, "mean_absolute_difference_as_percent_of_the_mean_size": 10.6, "mean_absolute_difference_in_changes_between_members_as_percent_of_their_mean_size": 12.4}}}, {"quantity": "the principal hyperfine coupling of ¹⁴N, for the shell and along the axis where it's largest in HSE06, in MHz", "methods_and_checks": ["These are calculated by DFT in VASP, in HSE06, a dielectric-dependent PBE0, r²SCAN and PBEsol, all at HSE06's static structure, with no spin–orbit coupling. Even in the hybrids, a small isotropic part can be off by tens of per cent or more for that reason, as each record's tests on radicals show. Each cell has one k-point. For the same spin density a coupling goes as 1/S. Against measured couplings, HSE06's median error in size was 7% for nuclei other than transition-metal guests' own, which passed our check, and 39% for those, which missed it: d³ and d⁵ ions were too small, and the d⁷ and d⁸ ions of Co, Ni and Cu too large."], "members": [{"member": "Ge_Al, S = 1/2", "HSE06": 21.9, "DD-PBE0": 21.9, "r²SCAN": 24.5, "PBEsol": 21.6}, {"member": "S_N, S = 1/2", "HSE06": 43.2, "DD-PBE0": 43.2, "r²SCAN": 44.1, "PBEsol": 39.3}, {"member": "Zr_Al, S = 1/2", "note": "another state is close; a small coupling of Zr is rough; the PAW file's error in its metal's a is large", "HSE06": 3.86, "DD-PBE0": 3.88, "r²SCAN": 5.83, "PBEsol": 3.71}, {"member": "v_Al, S = 1/2", "HSE06": 106.0, "DD-PBE0": 105.0, "r²SCAN": 127.0, "PBEsol": 81.3}, {"member": "v_N, S = 1/2", "HSE06": 35.1, "DD-PBE0": 35.0, "r²SCAN": 37.6, "PBEsol": 31.7}], "agreement": {"margin": 1.0, "all methods": {"on_each_member's_sign": {"agree": 5, "disagree": 0}, "on_each_pair's_order": {"agree": 10, "disagree": 0}}, "DD-PBE0 against HSE06": {"on_each_member's_sign": {"agree": 5, "disagree": 0}, "on_each_pair's_order": {"agree": 10, "disagree": 0}, "mean_difference": -0.216, "mean_absolute_difference_as_percent_of_the_mean_size": 0.5, "mean_absolute_difference_in_changes_between_members_as_percent_of_their_mean_size": 0.9}, "r²SCAN against HSE06": {"on_each_member's_sign": {"agree": 5, "disagree": 0}, "on_each_pair's_order": {"agree": 10, "disagree": 0}, "mean_difference": 5.79, "mean_absolute_difference_as_percent_of_the_mean_size": 13.8, "mean_absolute_difference_in_changes_between_members_as_percent_of_their_mean_size": 18.1}, "PBEsol against HSE06": {"on_each_member's_sign": {"agree": 5, "disagree": 0}, "on_each_pair's_order": {"agree": 10, "disagree": 0}, "mean_difference": -6.49, "mean_absolute_difference_as_percent_of_the_mean_size": 15.4, "mean_absolute_difference_in_changes_between_members_as_percent_of_their_mean_size": 23.4}}}]}